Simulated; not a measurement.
{"material": "Pnma HfSi(210) on R-3m Sr₃P₂O₈(01-15)", "family": "metals on semiconductors and insulators", "design": {"substrate": "Sr3P2O8", "film": "HfSi", "fit": 1}, "method": "One abrupt interface between two stoichiometric slabs in vacuum, at 0 K, with the film strained to the substrate. Indices are on the axes of each space group's standard setting. Each crystal was relaxed beforehand in r²SCAN+rVV10 in VASP. The learned potential PET-MAD ranked its faces and endings, and with D3 chose the arrangement, and but for magnetic metals and some other magnets set the film's thinning and inner displacements and each slab's far face, which DFT holds as they are. r²SCAN+rVV10 in our DFT code (PAW, 480 eV, dipole correction) relaxed up to 6 Å on each side of the interface, and the same atoms of each slab alone, for up to three pairs of endings. The values are those of the pair with the highest work of separation less the cost of its two cuts, which is the potential's less what the bare slabs gain in DFT. Band edges are those of the unstrained bulk crystals in HSE06, plus any spin–orbit shift from r²SCAN in VASP, lined up by the atoms' potentials in each slab's middle, and followed to the interface along any field there.", "check_against_measurements": {"summary": "The barriers were compared with published measurements on 249 pairs, whatever face was measured and with a pair's two barriers related by its measured gap, and were 0.45 eV off for electrons and 0.53 for holes (root mean square), with the largest misses on wide gaps. Their differences between two substrates under one metal beat predicting none, though for electrons only narrowly without the gaps of over 5 eV, but those between two metals on one substrate didn't: they were 0.44 eV off against 0.38, though 70% of those measured at 0.2 eV or more had the right sign. The works were compared with those of 62 pairs, mostly from liquid drops on ceramics or glass and then raised by 28% (the median by which the solid metals' calculated surface energies exceed their liquids' measured surface tensions), and were 0.76 J/m² too high on average, most of all on nitrides, SiC and diamond, and their differences were worse than predicting none (1.04 against 0.54 J/m²). The dipole is unchecked. Where two metals' barriers were calculated to differ by 0.65 eV or more, the measured difference was typically a third of that, so a ranking of metals is the calculation's, and may not hold in real contacts. The 25 electron barriers that were calculated at 0.6 eV or less, with 1.5 eV or more for holes, were 0.5 eV too low on average. About a fifth of the library was added after this comparison: most of its magnets, ordered alloys and semimetals, every crystal of over 24 atoms, and those with Pr, Nd or a noble gas. Eleven electron barriers with those metals, seven of them Cr's, were then 0.77 eV off, or 0.43 without Cr on BN, which was 2.2 eV too low. Three more were stopped unfinished.", "properties": {"electron barrier": {"bar": "missed, with an error in a change of substrate of 0.63 eV, against a bar of 0.40 and 1.31 for predicting no change", "least_change_taken_as_resolved": "0.65 eV"}, "hole barrier": {"bar": "missed, with an error in a change of substrate of 0.80 eV, against a bar of 0.40 and 1.71 for predicting no change", "least_change_taken_as_resolved": "0.8 eV"}}, "failed": {"a barrier's change between two metals on one substrate": "an error of 0.44 eV, against a bar of 0.40 and 0.38 for predicting no change", "work of separation": "an error in a change of 1.04 J/m², against a bar of 0.45 and 0.54 for predicting no change"}}, "known_limit": "Against measurements of liquid metals on crystals with a gap, this method's works of separation did worse than predicting no change. They are those of ideal, clean faces, and can be many times the measured ones, above all on diamond, SiC and nitrides. Our DFT code often warns that a k-mesh, which is shifted off Γ, lacks the crystal's symmetry. For 107 bulk crystals with that warning, the HSE06 gaps were within 0.1 eV of VASP's. Its effect on the slabs is untested.", "warnings": ["Nothing tests how far the two crystals would react in time, or whether this interface could be grown. Other faces, endings or oxygen contents can give very different values."], "substrate": {"formula": "Sr3P2O8", "space_group": "R-3m", "lattice_lengths_A": [5.363, 5.363, 19.742], "face": "(01-15)", "cells_in_the_ending": 1, "outer_planes_before_relaxing": "O₃, O at 0.6 Å, Sr₃P₂ at 1.1 Å, O at 1.5 Å", "on_the_relaxed_bare_face": "each element's outermost atom lies at a depth of 0.0 Å for O, 1.0 Å for P and 1.1 Å for Sr", "hse06_gap_eV": 7.53, "r2scan_rvv10_gap_without_spin_orbit_coupling_eV": 6.48, "spin_orbit_coupling_included": true, "bare_ionisation_energy_eV": 7.91, "bare_electron_affinity_eV": 0.37}, "film": {"formula": "HfSi", "space_group": "Pnma", "lattice_lengths_A": [6.853, 3.761, 5.218], "face": "(210)", "cells_in_the_ending": 1, "outer_planes_before_relaxing": "Hf₂Si₂, Hf₂Si₂ at 0.8 Å, Hf₂Si₂ at 2.6 Å", "on_the_relaxed_bare_face": "each element's outermost atom lies at a depth of 0.0 Å for Si and 0.4 Å for Hf", "note": "The lattice lengths are the unstrained crystal's, and the bare levels the strained film's.", "bare_work_function_eV": 4.25}, "fit": "2 cells of HfSi(210) on 2 of Sr₃P₂O₈(01-15), with [001] along [2-1-10], in 109.0 Å² and 236 atoms; the film is strained by +2.8% and −0.1% in the plane and −0.4% along its normal", "values": {"electron_barrier_eV": 2.84, "hole_barrier_eV": 4.7, "work_of_separation_J_per_m2": 0.94, "shortest_distance_across_A": 1.99, "interface_dipole_eV": 1.04}, "standard_errors": {}, "definitions": {"electron_barrier_eV": "The substrate's conduction edge less the Fermi level.", "hole_barrier_eV": "The Fermi level less the substrate's valence edge.", "work_of_separation_J_per_m2": "The energy to part the interface into two relaxed slabs, with the film still strained.", "shortest_distance_across_A": "The shortest distance between an atom of the substrate and one of the film.", "interface_dipole_eV": "How far joining raises the film's levels against the substrate's, from where a common vacuum level puts them."}, "search": ["the learned potential PET-MAD, with D3's dispersion, relaxed 32 placings, and has a work of separation of 1.15 J/m² for this one", "Sr₃P₂O₈ ends, before relaxing and in one cell of its face, in O₃, O at 0.6 Å, Sr₃P₂ at 1.1 Å, O at 1.5 Å", "HfSi ends, before relaxing and in one cell of its face, in Hf₂Si₂, Hf₂Si₂ at 0.8 Å, Hf₂Si₂ at 2.6 Å"], "other_endings": [], "bonding": "shortest distance across 1.99 Å (Si–O, the film's atom first); contacts within 1.17 times their covalent radii and 0.7 Å of both atoms' shortest: Si–O 0.9 per nm² at 1.99 Å, Hf–O 3.7 per nm² at 2.16–2.33 Å, Si–Sr 4.6 per nm² at 3.14–3.52 Å, Hf–Sr 2.8 per nm² at 3.54–4.01 Å", "structure": {"cell_A": [[5.363, 0.0, 0.0], [0.0, 20.321, 0.0], [0.0, 0.0, 44.8]], "symbols": "O O O O P Sr Sr Sr P O O O O O O O O P Sr Sr Sr P O O O O O O O O P Sr Sr Sr P O O O O O O O O P Sr Sr Sr P O O O O O O O O P Sr Sr Sr P O O O O O O O O P Sr Sr Sr P O O O O O O O O P Sr Sr Sr P O O O O O O O O P Sr Sr Sr P O O O O O O O O P Sr Sr Sr P O O O O O O O O P Sr Sr Sr P O O O O O O O O P Sr Sr Sr P O O O O O O O O P Sr Sr Sr P O O O O Si Si Hf Hf Hf Hf Si Si Si Si Hf Hf Hf Hf Si Si Si Si Hf Hf Hf Hf Si Si Si Si Hf Hf Hf Hf Si Si Si Si Hf Hf Hf Hf Si Si Si Si Hf Hf Hf Hf Si Si Si Si Hf Hf Hf Hf Si Si Si Si Hf Hf Hf Hf Si Si Si Si Hf Hf Hf Hf Si Si Si Si Hf Hf Hf Hf Si Si", "substrate_atoms": 156, "positions_from_the_learned_potential_A": [[0.66, 1.29, 7.29], [1.29, 4.69, 7.47], [4.07, 4.53, 7.64], [2.84, 9.04, 8.0], [0.04, 4.83, 8.32], [0.09, 8.86, 8.6], [2.5, 2.71, 8.33], [2.74, 6.48, 8.53], [0.21, 0.39, 8.41], [5.36, 6.36, 8.75], [4.18, 0.77, 9.02], [1.29, 0.58, 9.54], [0.2, 3.96, 9.6], [2.79, 5.11, 10.49], [4.0, 8.08, 10.58], [1.46, 8.08, 10.5], [2.75, 2.62, 10.95], [2.71, 8.29, 11.39], [0.03, 2.2, 11.28], [0.04, 6.11, 11.42], [5.36, 10.18, 11.66], [2.74, 4.04, 11.58], [2.66, 9.74, 11.92], [1.47, 4.22, 12.44], [3.99, 4.2, 12.47], [2.68, 7.29, 12.55], [0.0, 8.58, 13.43], [3.94, 1.45, 13.52], [1.42, 1.45, 13.52], [0.0, 6.14, 14.05], [2.68, 1.66, 14.39], [2.68, 5.72, 14.4], [2.68, 9.7, 14.49], [0.0, 3.53, 14.58], [0.0, 7.59, 14.59], [2.68, 3.11, 14.93], [4.11, 7.8, 15.46], [1.26, 7.8, 15.46], [2.68, 0.67, 15.56], [0.0, 1.96, 16.44], [1.26, 4.99, 16.53], [4.11, 4.99, 16.53], [2.68, 9.68, 17.06], [5.36, 5.2, 17.4], [0.0, 9.26, 17.41], [2.68, 3.08, 17.5], [2.68, 7.07, 17.59], [0.0, 0.96, 17.6], [0.0, 6.65, 17.94], [4.11, 1.18, 18.47], [1.26, 1.18, 18.47], [5.36, 4.21, 18.57], [2.71, 5.51, 19.6], [3.92, 8.51, 19.57], [1.4, 8.52, 19.57], [2.65, 3.05, 20.16], [2.66, 8.75, 20.42], [5.35, 2.63, 20.39], [5.33, 6.59, 20.5], [2.68, 0.41, 20.54], [2.67, 4.49, 20.73], [5.36, 0.05, 21.0], [1.42, 4.72, 21.62], [3.93, 4.64, 21.63], [2.65, 7.8, 21.63], [5.25, 9.03, 22.44], [3.86, 1.92, 22.79], [1.31, 2.01, 22.61], [5.21, 6.58, 23.15], [2.53, 2.03, 23.54], [2.65, 6.27, 23.47], [5.34, 20.21, 23.54], [5.27, 3.95, 23.74], [0.01, 8.06, 23.61], [2.53, 3.36, 24.36], [4.17, 8.38, 24.57], [1.35, 8.19, 24.3], [2.35, 0.79, 24.47], [3.34, 11.45, 7.29], [3.97, 14.85, 7.47], [1.39, 14.69, 7.64], [0.15, 19.2, 8.0], [2.72, 14.99, 8.32], [2.78, 19.02, 8.6], [5.19, 12.87, 8.33], [0.06, 16.64, 8.53], [2.89, 10.55, 8.41], [2.68, 16.52, 8.75], [1.5, 10.93, 9.02], [3.97, 10.74, 9.54], [2.88, 14.12, 9.6], [0.1, 15.27, 10.49], [1.32, 18.24, 10.58], [4.15, 18.24, 10.5], [0.07, 12.78, 10.95], [0.03, 18.45, 11.39], [2.71, 12.36, 11.28], [2.72, 16.27, 11.42], [2.68, 0.02, 11.66], [0.06, 14.2, 11.58], [5.34, 19.91, 11.92], [4.16, 14.38, 12.44], [1.31, 14.36, 12.47], [5.36, 17.45, 12.55], [2.68, 18.74, 13.43], [1.26, 11.61, 13.52], [4.11, 11.61, 13.52], [2.68, 16.3, 14.05], [5.36, 11.82, 14.39], [5.36, 15.88, 14.4], [5.36, 19.86, 14.49], [2.68, 13.69, 14.58], [2.68, 17.75, 14.59], [0.0, 13.27, 14.93], [1.42, 17.96, 15.46], [3.94, 17.96, 15.46], [5.36, 10.83, 15.56], [2.68, 12.12, 16.44], [3.94, 15.15, 16.53], [1.42, 15.15, 16.53], [0.0, 19.84, 17.06], [2.68, 15.36, 17.4], [2.68, 19.42, 17.41], [5.36, 13.24, 17.5], [0.0, 17.23, 17.59], [2.68, 11.12, 17.6], [2.68, 16.81, 17.94], [1.42, 11.34, 18.47], [3.94, 11.34, 18.47], [2.68, 14.37, 18.57], [0.02, 15.64, 19.45], [1.26, 18.72, 19.57], [4.11, 18.71, 19.57], [0.02, 13.19, 20.1], [0.0, 18.91, 20.44], [2.69, 12.77, 20.33], [2.68, 16.77, 20.47], [5.36, 10.62, 20.59], [0.02, 14.65, 20.61], [2.67, 10.22, 20.94], [4.11, 14.86, 21.46], [1.28, 14.87, 21.48], [0.02, 17.92, 21.6], [2.75, 19.12, 22.38], [1.29, 12.04, 22.68], [4.13, 12.09, 22.67], [2.81, 16.69, 23.1], [0.03, 12.37, 23.53], [5.34, 16.35, 23.45], [2.72, 10.1, 23.45], [2.72, 14.12, 23.43], [2.64, 18.16, 23.57], [0.08, 13.86, 23.89], [1.29, 18.26, 24.26], [3.82, 18.48, 24.54], [5.35, 11.47, 24.78], [1.18, 18.58, 37.51], [0.04, 13.5, 37.51], [5.27, 0.69, 37.09], [1.31, 15.93, 37.09], [3.96, 18.02, 36.66], [2.62, 12.94, 36.66], [2.64, 0.07, 36.81], [3.94, 15.31, 36.81], [1.26, 1.0, 34.86], [5.32, 16.24, 34.86], [5.28, 13.54, 34.73], [1.3, 18.62, 34.73], [3.98, 0.37, 34.24], [2.59, 15.61, 34.23], [2.69, 12.92, 34.03], [3.89, 18.0, 34.03], [1.2, 13.85, 32.36], [0.01, 18.93, 32.36], [5.29, 16.24, 32.19], [1.28, 1.0, 32.19], [3.96, 13.23, 31.71], [2.61, 18.31, 31.71], [2.69, 15.62, 31.53], [3.88, 0.38, 31.53], [1.21, 16.57, 29.87], [5.36, 11.45, 29.81], [5.28, 18.96, 29.66], [1.29, 13.86, 29.69], [3.97, 15.94, 29.19], [2.57, 0.69, 29.21], [2.64, 18.33, 29.01], [3.95, 13.23, 29.06], [1.23, 19.29, 27.14], [5.29, 14.19, 27.2], [5.29, 11.51, 26.98], [1.24, 16.56, 27.25], [3.98, 18.61, 26.69], [2.52, 13.6, 26.95], [2.73, 0.78, 26.34], [3.83, 15.92, 26.42], [1.18, 8.42, 37.51], [0.04, 3.34, 37.51], [5.27, 10.85, 37.09], [1.31, 5.77, 37.09], [3.96, 7.86, 36.66], [2.62, 2.78, 36.66], [2.64, 10.23, 36.81], [3.94, 5.15, 36.81], [1.26, 11.16, 34.86], [5.32, 6.08, 34.86], [5.28, 3.38, 34.73], [1.3, 8.46, 34.73], [3.98, 10.53, 34.24], [2.59, 5.45, 34.23], [2.69, 2.76, 34.03], [3.89, 7.84, 34.03], [1.2, 3.69, 32.36], [0.01, 8.77, 32.36], [5.29, 6.08, 32.19], [1.28, 11.16, 32.19], [3.96, 3.07, 31.71], [2.61, 8.15, 31.71], [2.69, 5.46, 31.53], [3.88, 10.54, 31.53], [1.22, 6.39, 29.86], [5.34, 1.32, 29.87], [5.28, 8.78, 29.68], [1.28, 3.7, 29.64], [3.99, 5.76, 29.18], [2.59, 10.84, 29.22], [2.67, 8.15, 29.02], [3.91, 3.07, 29.0], [1.25, 9.11, 27.23], [0.0, 4.0, 27.09], [5.28, 1.32, 27.25], [1.3, 6.39, 27.23], [4.0, 8.48, 26.69], [2.59, 3.44, 26.67], [2.67, 10.96, 26.52], [3.92, 5.82, 26.44]], "relaxed_positions_A": [[0.66, 1.29, 7.29], [1.29, 4.69, 7.47], [4.07, 4.53, 7.64], [2.84, 9.04, 8.0], [0.04, 4.83, 8.32], [0.09, 8.86, 8.6], [2.5, 2.71, 8.33], [2.74, 6.48, 8.53], [0.21, 0.39, 8.41], [5.36, 6.36, 8.75], [4.18, 0.77, 9.02], [1.29, 0.58, 9.54], [0.2, 3.96, 9.6], [2.79, 5.11, 10.49], [4.0, 8.08, 10.58], [1.46, 8.08, 10.5], [2.75, 2.62, 10.95], [2.71, 8.29, 11.39], [0.03, 2.2, 11.28], [0.04, 6.11, 11.42], [5.36, 10.18, 11.66], [2.74, 4.04, 11.58], [2.66, 9.74, 11.92], [1.47, 4.22, 12.44], [3.99, 4.2, 12.47], [2.68, 7.29, 12.55], [0.0, 8.58, 13.43], [3.94, 1.45, 13.52], [1.42, 1.45, 13.52], [0.0, 6.14, 14.05], [2.68, 1.66, 14.39], [2.68, 5.72, 14.4], [2.68, 9.7, 14.49], [0.0, 3.53, 14.58], [0.0, 7.59, 14.59], [2.68, 3.11, 14.93], [4.11, 7.8, 15.46], [1.26, 7.8, 15.46], [2.68, 0.67, 15.56], [0.0, 1.96, 16.44], [1.26, 4.99, 16.53], [4.11, 4.99, 16.53], [2.68, 9.68, 17.06], [5.36, 5.2, 17.4], [0.0, 9.26, 17.41], [2.68, 3.08, 17.5], [2.68, 7.07, 17.59], [0.0, 0.96, 17.6], [0.0, 6.65, 17.94], [4.11, 1.18, 18.47], [1.26, 1.18, 18.47], [5.36, 4.21, 18.57], [2.7, 5.49, 19.5], [3.92, 8.53, 19.5], [1.39, 8.54, 19.51], [2.66, 3.05, 20.12], [2.66, 8.74, 20.38], [5.35, 2.66, 20.44], [5.32, 6.64, 20.54], [2.68, 0.42, 20.57], [2.67, 4.5, 20.67], [5.38, 0.01, 20.99], [1.41, 4.74, 21.55], [3.92, 4.69, 21.57], [2.64, 7.72, 21.52], [5.19, 8.95, 22.34], [3.85, 1.96, 22.68], [1.3, 2.02, 22.58], [5.26, 6.55, 23.16], [2.54, 2.03, 23.49], [2.66, 6.29, 23.46], [5.28, 20.26, 23.57], [5.26, 3.97, 23.77], [0.02, 8.05, 23.57], [2.54, 3.35, 24.33], [4.21, 8.37, 24.54], [1.39, 8.25, 24.18], [2.44, 0.77, 24.37], [3.34, 11.45, 7.29], [3.97, 14.85, 7.47], [1.39, 14.69, 7.64], [0.15, 19.2, 8.0], [2.72, 14.99, 8.32], [2.78, 19.02, 8.6], [5.19, 12.87, 8.33], [0.06, 16.64, 8.53], [2.89, 10.55, 8.41], [2.68, 16.52, 8.75], [1.5, 10.93, 9.02], [3.97, 10.74, 9.54], [2.88, 14.12, 9.6], [0.1, 15.27, 10.49], [1.32, 18.24, 10.58], [4.15, 18.24, 10.5], [0.07, 12.78, 10.95], [0.03, 18.45, 11.39], [2.71, 12.36, 11.28], [2.72, 16.27, 11.42], [2.68, 0.02, 11.66], [0.06, 14.2, 11.58], [5.34, 19.91, 11.92], [4.16, 14.38, 12.44], [1.31, 14.36, 12.47], [5.36, 17.45, 12.55], [2.68, 18.74, 13.43], [1.26, 11.61, 13.52], [4.11, 11.61, 13.52], [2.68, 16.3, 14.05], [5.36, 11.82, 14.39], [5.36, 15.88, 14.4], [5.36, 19.86, 14.49], [2.68, 13.69, 14.58], [2.68, 17.75, 14.59], [0.0, 13.27, 14.93], [1.42, 17.96, 15.46], [3.94, 17.96, 15.46], [5.36, 10.83, 15.56], [2.68, 12.12, 16.44], [3.94, 15.15, 16.53], [1.42, 15.15, 16.53], [0.0, 19.84, 17.06], [2.68, 15.36, 17.4], [2.68, 19.42, 17.41], [5.36, 13.24, 17.5], [0.0, 17.23, 17.59], [2.68, 11.12, 17.6], [2.68, 16.81, 17.94], [1.42, 11.34, 18.47], [3.94, 11.34, 18.47], [2.68, 14.37, 18.57], [0.01, 15.61, 19.39], [1.28, 18.73, 19.51], [4.12, 18.71, 19.51], [0.03, 13.19, 20.07], [0.02, 18.89, 20.39], [2.69, 12.8, 20.39], [2.71, 16.81, 20.51], [5.37, 10.63, 20.61], [0.02, 14.65, 20.58], [2.66, 10.19, 20.94], [4.12, 14.87, 21.43], [1.29, 14.88, 21.43], [0.04, 17.84, 21.49], [2.83, 19.04, 22.28], [1.3, 12.04, 22.64], [4.15, 12.12, 22.57], [2.79, 16.66, 23.11], [0.03, 12.37, 23.47], [5.35, 16.37, 23.46], [2.81, 10.15, 23.48], [2.72, 14.13, 23.48], [2.65, 18.16, 23.52], [0.08, 13.86, 23.86], [1.28, 18.33, 24.15], [3.82, 18.47, 24.5], [5.29, 11.43, 24.68], [1.16, 18.47, 37.53], [0.02, 13.39, 37.52], [5.25, 0.58, 37.1], [1.29, 15.82, 37.1], [3.94, 17.91, 36.67], [2.61, 12.83, 36.67], [2.63, -0.04, 36.83], [3.92, 15.2, 36.82], [1.25, 0.89, 34.87], [5.3, 16.13, 34.87], [5.26, 13.43, 34.74], [1.28, 18.51, 34.74], [3.97, 0.26, 34.25], [2.58, 15.5, 34.25], [2.67, 12.81, 34.04], [3.88, 17.89, 34.04], [1.19, 13.74, 32.37], [-0.0, 18.82, 32.37], [5.28, 16.13, 32.2], [1.27, 0.89, 32.2], [3.95, 13.12, 31.72], [2.6, 18.2, 31.72], [2.68, 15.51, 31.55], [3.87, 0.27, 31.55], [1.19, 16.49, 29.89], [5.35, 11.39, 29.81], [5.27, 18.88, 29.67], [1.28, 13.79, 29.7], [3.96, 15.89, 29.2], [2.58, 0.65, 29.21], [2.61, 18.28, 29.01], [3.93, 13.19, 29.08], [1.21, 19.25, 27.09], [5.27, 14.15, 27.11], [5.25, 11.47, 26.98], [1.2, 16.54, 27.28], [3.95, 18.58, 26.69], [2.52, 13.57, 26.98], [2.71, 0.73, 26.34], [3.77, 15.9, 26.43], [1.16, 8.31, 37.53], [0.02, 3.23, 37.52], [5.25, 10.74, 37.1], [1.29, 5.66, 37.1], [3.94, 7.75, 36.67], [2.61, 2.67, 36.67], [2.63, 10.12, 36.83], [3.92, 5.04, 36.82], [1.25, 11.05, 34.87], [5.3, 5.96, 34.87], [5.26, 3.27, 34.74], [1.28, 8.35, 34.74], [3.97, 10.42, 34.25], [2.58, 5.34, 34.25], [2.67, 2.65, 34.04], [3.88, 7.73, 34.04], [1.19, 3.58, 32.37], [-0.0, 8.66, 32.37], [5.28, 5.97, 32.2], [1.27, 11.05, 32.2], [3.95, 2.96, 31.72], [2.6, 8.04, 31.72], [2.68, 5.35, 31.55], [3.87, 10.43, 31.55], [1.19, 6.33, 29.88], [5.34, 1.25, 29.88], [5.27, 8.72, 29.67], [1.26, 3.64, 29.66], [3.96, 5.73, 29.18], [2.59, 10.8, 29.21], [2.63, 8.12, 29.03], [3.89, 3.03, 29.0], [1.22, 9.08, 27.16], [-0.02, 3.98, 27.11], [5.27, 1.3, 27.26], [1.26, 6.38, 27.26], [3.97, 8.46, 26.69], [2.58, 3.39, 26.66], [2.63, 10.95, 26.51], [3.88, 5.79, 26.44]], "largest_force_eV_per_A": 0.067}, "run_times": ["structure search with the learned potential PET-MAD and D3 (236 atoms): 701 s on 16 vCPUs (Intel Xeon).", "r²SCAN+rVV10 potentials and edges of a bulk crystal in our DFT code (13 atoms): 6 s on 16 vCPUs (AMD EPYC).", "HSE06 band edges of a bulk crystal in our DFT code (13 atoms): 11 s on 16 vCPUs (AMD EPYC).", "r²SCAN+rVV10 relaxation of a slab in our DFT code, 3 runs (80 to 236 atoms): 219 to 3,041 s each on 16 vCPUs (AMD EPYC).", "r²SCAN+rVV10 single point of a slab in our DFT code (236 atoms): 501 s on 60 vCPUs (Intel Xeon).", "r²SCAN+rVV10 single point of a slab in our DFT code, 2 runs (80 to 156 atoms): 66 to 209 s each on 16 vCPUs (AMD EPYC, Intel Xeon)."]}